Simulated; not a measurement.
{"material": "amorphous Si₅₁Y₃₅Al₁₄ oxide", "family": "silicate, aluminate and oxynitride glasses", "design": {"Al": 14, "Mg": 0, "Sr": 0, "La": 0, "Y": 35, "Sc": 0, "Ta": 0, "Ti": 0, "nitrogen": 0}, "nominal_atomic_percent": {"Si": 18.51, "Y": 12.7, "Al": 5.08, "O": 63.7}, "method": "One small cell of this glass, which a learned potential quenched from the melt. r²SCAN in the DFT code relaxed the atoms without spin, in a cell whose volume the potential had set, and HSE06 was run on the result. A gap lies between a cell's highest filled and lowest empty levels at Γ, so tail and defect states count. The formation energy is from the elements' crystals and O₂ and N₂ molecules, with no correction. The quench is many orders of magnitude faster than any real melt's, and the glass has no hydrogen or pores, so a deposited film may be denser or lighter. This composition may crystallise or unmix when it is really melted.", "check_against_measurements": "None of these values has been checked against measurements.", "atoms_in_the_cell": {"Al": 4, "O": 51, "Si": 15, "Y": 10}, "shows_crystalline_order": false, "formation_energy_ev_per_atom": -3.266, "r2scan_gap_ev": 4.777, "hse06_gap_ev": 5.864, "relaxation": {"converged": true, "steps": 8, "energy_change_ev": -0.093, "largest_force_left_ev_per_angstrom": 0.025}, "structure_from_the_learned_potential": {"cubic_cell_side_angstrom": 10.281, "positions_angstrom": {"Al": [[0.061, 7.653, 4.927], [2.02, 4.762, 7.252], [3.886, 1.092, 3.9], [8.302, 10.05, 1.705]], "O": [[1.926, 2.501, 0.079], [7.821, 3.189, 2.842], [9.363, 9.418, 0.382], [5.499, 5.149, 4.92], [5.666, 0.014, 8.131], [9.005, 0.824, 2.912], [8.322, 4.86, 5.492], [8.608, 7.424, 4.495], [7.402, 2.978, 10.117], [9.921, 2.466, 9.079], [7.472, 8.858, 2.659], [9.834, 5.325, 2.605], [1.531, 9.329, 1.391], [5.814, 4.851, 2.159], [3.12, 4.563, 5.823], [3.979, 3.967, 0.776], [0.329, 4.686, 0.099], [6.052, 5.606, 9.206], [0.601, 9.014, 3.885], [8.277, 3.884, 7.784], [4.147, 0.383, 5.566], [2.982, 3.991, 8.531], [6.414, 7.9, 0.089], [4.447, 1.871, 9.823], [4.87, 6.833, 7.026], [4.185, 9.365, 10.043], [3.273, 5.328, 3.051], [5.031, 0.712, 2.631], [1.132, 8.64, 9.067], [9.982, 2.502, 1.351], [7.897, 1.198, 8.155], [2.682, 8.73, 6.824], [0.103, 8.217, 6.611], [1.955, 6.464, 7.825], [7.596, 9.819, 5.244], [0.339, 7.132, 0.787], [4.158, 2.807, 4.196], [3.287, 8.515, 3.28], [0.471, 4.139, 6.502], [8.722, 2.23, 5.882], [0.082, 2.78, 3.902], [5.956, 7.734, 4.245], [6.98, 0.333, 0.72], [8.247, 5.972, 0.633], [4.173, 6.684, 0.965], [2.265, 0.662, 3.365], [3.156, 0.658, 8.069], [1.377, 6.522, 4.839], [7.914, 7.247, 8.448], [1.514, 0.772, 6.108], [5.529, 3.195, 6.509]], "Si": [[9.834, 5.766, 1.054], [9.148, 3.741, 6.342], [2.869, 0.104, 6.581], [7.386, 8.52, 4.272], [8.298, 2.605, 8.869], [4.29, 5.28, 1.773], [4.575, 3.855, 5.35], [0.425, 3.055, 0.055], [4.381, 0.366, 9.076], [1.369, 7.979, 7.571], [7.216, 6.586, 9.78], [1.945, 9.393, 2.981], [9.25, 2.456, 2.764], [0.542, 8.653, 0.313], [3.317, 3.119, 9.829]], "Y": [[7.534, 9.495, 9.131], [5.193, 8.91, 1.819], [6.057, 2.469, 1.413], [7.512, 5.357, 3.472], [1.393, 4.609, 3.996], [4.304, 7.174, 9.092], [6.549, 1.18, 6.394], [6.611, 5.483, 7.007], [3.907, 6.943, 4.965], [10.059, 0.703, 4.974]]}}, "structure_relaxed_by_dft": {"cubic_cell_side_angstrom": 10.281, "positions_angstrom": {"Al": [[0.052, 7.629, 4.937], [1.999, 4.755, 7.25], [3.845, 1.091, 3.909], [8.314, 10.067, 1.709]], "O": [[1.925, 2.499, 0.13], [7.785, 3.174, 2.846], [9.37, 9.409, 0.402], [5.49, 5.119, 4.917], [5.683, 10.269, 8.147], [9.0, 0.843, 2.919], [8.33, 4.835, 5.472], [8.592, 7.404, 4.501], [7.431, 3.001, 10.104], [9.938, 2.453, 9.07], [7.481, 8.879, 2.66], [9.822, 5.301, 2.598], [1.542, 9.322, 1.4], [5.806, 4.872, 2.142], [3.12, 4.6, 5.834], [3.971, 3.978, 0.762], [0.322, 4.68, 0.085], [6.05, 5.634, 9.203], [0.597, 8.99, 3.9], [8.276, 3.861, 7.764], [4.142, 0.368, 5.565], [2.95, 3.957, 8.518], [6.437, 7.92, 0.075], [4.463, 1.886, 9.829], [4.905, 6.844, 7.001], [4.192, 9.409, 10.076], [3.277, 5.353, 3.021], [5.021, 0.745, 2.651], [1.108, 8.631, 9.077], [9.92, 2.53, 1.333], [7.904, 1.199, 8.156], [2.681, 8.735, 6.87], [0.1, 8.196, 6.618], [1.949, 6.458, 7.827], [7.562, 9.785, 5.248], [0.342, 7.122, 0.813], [4.072, 2.811, 4.217], [3.299, 8.537, 3.29], [0.46, 4.121, 6.507], [8.737, 2.204, 5.867], [0.074, 2.802, 3.884], [5.949, 7.724, 4.188], [6.987, 0.342, 0.716], [8.242, 5.971, 0.633], [4.162, 6.69, 0.933], [2.205, 0.648, 3.412], [3.185, 0.683, 8.082], [1.371, 6.508, 4.841], [7.944, 7.224, 8.453], [1.534, 0.782, 6.154], [5.494, 3.16, 6.502]], "Si": [[9.823, 5.751, 1.045], [9.146, 3.718, 6.326], [2.886, 0.102, 6.603], [7.383, 8.505, 4.259], [8.317, 2.604, 8.86], [4.288, 5.301, 1.747], [4.547, 3.843, 5.36], [0.417, 3.054, 0.062], [4.406, 0.38, 9.083], [1.363, 7.968, 7.583], [7.228, 6.598, 9.775], [1.937, 9.378, 2.995], [9.234, 2.467, 2.765], [0.545, 8.641, 0.332], [3.305, 3.113, 9.831]], "Y": [[7.583, 9.49, 9.123], [5.216, 8.952, 1.835], [6.057, 2.505, 1.378], [7.509, 5.331, 3.463], [1.428, 4.614, 3.966], [4.348, 7.224, 9.083], [6.565, 1.178, 6.377], [6.61, 5.482, 7.018], [3.936, 6.926, 4.961], [10.159, 0.747, 4.93]]}}, "run_times": ["a learned potential's quench at 7 K/ps in LAMMPS, 4 melts to a run, 4 runs (397 to 402 atoms): 2,849 to 4,472 s each on 4 vCPUs (AMD EPYC, Intel Xeon).", "a learned potential's quench of 6 small cells in LAMMPS (80 atoms): 160 s on 4 vCPUs (Intel Xeon).", "r²SCAN relaxation, 6 runs (77 to 80 atoms): 23 to 63 s each on 16 vCPUs (AMD EPYC, Intel Xeon).", "r²SCAN single point, 6 runs (77 to 80 atoms): 6 to 10 s each on 16 vCPUs (AMD EPYC, Intel Xeon).", "HSE06 single point, 6 runs (77 to 80 atoms): 12 to 24 s each on 16 vCPUs (AMD EPYC, Intel Xeon)."]}